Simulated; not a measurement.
{"material": "R3m BaTiO₃(11-20) on F-43m InP(110)", "family": "junctions of semiconductors and insulators", "design": {"substrate": "InP", "film": "BaTiO3 R3m", "fit": 1}, "method": "One abrupt interface between two stoichiometric slabs in vacuum, at 0 K, with the film strained to the substrate. Indices are on the axes of each space group's standard setting. Each crystal was relaxed beforehand in r²SCAN+rVV10 in VASP. The learned potential PET-MAD ranked its faces and endings, and with D3 chose the arrangement, and but for magnetic metals and some other magnets set the film's thinning and inner displacements and each slab's far face, which DFT holds as they are. r²SCAN+rVV10 in our DFT code (PAW, 480 eV, dipole correction) relaxed up to 6 Å on each side of the interface, and the same atoms of each slab alone, for up to three pairs of endings. The values are those of the pair with the highest work of separation less the cost of its two cuts, which is the potential's less what the bare slabs gain in DFT. Band edges are those of the unstrained bulk crystals in HSE06, plus any spin–orbit shift from r²SCAN in VASP, lined up by the atoms' potentials in each slab's middle, and followed to the interface along any field there.", "check_against_measurements": {"summary": "The valence offsets were compared with published measurements on 103 pairs, whatever face was measured, and the conduction offsets on 40, many of them derived from measured gaps. They were 0.91 and 0.93 eV off (root mean square). Half of the valence offsets were within 0.38 eV, but 19 missed by over 1 eV, and the worst by 3.9 eV. Sorted afterwards, those with a face that is said to be made neutral by a partly filled plane, or with a warning of a field, did no better than predicting no change, and those with a gap of over 6 eV were about 1.2 eV off. The work and the dipole are unchecked. About a fifth of the library was added after this comparison: most of its magnets, ordered alloys and semimetals, every crystal of over 24 atoms, and those with Pr, Nd or a noble gas.", "properties": {"valence offset": {"bar": "missed, with a mean error in a change of 0.92 eV, against a bar of 0.35 and 1.76 for predicting no change", "least_change_taken_as_resolved": "0.95 eV"}, "conduction offset": {"bar": "missed, with a mean error in a change of 0.70 eV, against a bar of 0.35 and 1.42 for predicting no change", "least_change_taken_as_resolved": "0.95 eV"}}}, "known_limit": "Our DFT code often warns that a k-mesh, which is shifted off Γ, lacks the crystal's symmetry. For 107 bulk crystals with that warning, the HSE06 gaps were within 0.1 eV of VASP's. Its effect on the slabs is untested.", "warnings": ["Nothing tests how far the two crystals would react in time, or whether this interface could be grown. Other faces, endings or oxygen contents can give very different values."], "caution": "Some of these results are doubtful; see the notes after them.", "substrate": {"formula": "InP", "space_group": "F-43m", "lattice_lengths_A": [5.886, 5.886, 5.886], "face": "(110)", "cells_in_the_ending": 1, "outer_planes_before_relaxing": "InP, InP at 2.1 Å", "on_the_relaxed_bare_face": "each element's outermost atom lies at a depth of 0.0 Å for P and 0.7 Å for In", "hse06_gap_eV": 1.38, "r2scan_rvv10_gap_without_spin_orbit_coupling_eV": 1.06, "spin_orbit_coupling_included": true, "bare_ionisation_energy_eV": 5.62, "bare_electron_affinity_eV": 4.24}, "film": {"formula": "BaTiO3", "space_group": "R3m", "lattice_lengths_A": [5.654, 5.654, 6.944], "face": "(11-20)", "cells_in_the_ending": 1, "outer_planes_before_relaxing": "O, BaTiO at 1.4 Å, O₂ at 2.8 Å (the cut goes through a plane of O₂, and leaves it partly filled, with O)", "on_the_relaxed_bare_face": "each element's outermost atom lies at a depth of 0.0 Å for O, 1.0 Å for Ba and 1.2 Å for Ti", "note": "The lattice lengths are the unstrained crystal's, and the bare levels the strained film's.", "hse06_gap_eV": 3.67, "r2scan_rvv10_gap_without_spin_orbit_coupling_eV": 2.6, "spin_orbit_coupling_included": true, "bare_ionisation_energy_eV": 6.94, "bare_electron_affinity_eV": 3.27}, "fit": "1 cell of BaTiO₃(11-20) on 1 of InP(110), with [1-10-1] along [1-10], in 24.5 Å² and 57 atoms; the film is strained by +4.1% and +3.8% in the plane and −1.0% along its normal", "values": {"valence_offset_eV": -3.19, "conduction_offset_eV": -0.9, "work_of_separation_J_per_m2": 1.13, "shortest_distance_across_A": 2.21, "interface_dipole_eV": -1.87, "alignment": "staggered (type II), with the lower conduction edge in BaTiO₃ and the higher valence edge in InP"}, "standard_errors": {"valence_offset_eV": 0.2, "conduction_offset_eV": 0.2, "interface_dipole_eV": 0.2}, "definitions": {"valence_offset_eV": "The film's valence edge less the substrate's.", "conduction_offset_eV": "The film's conduction edge less the substrate's.", "work_of_separation_J_per_m2": "The energy to part the interface into two relaxed slabs, with the film still strained.", "shortest_distance_across_A": "The shortest distance between an atom of the substrate and one of the film.", "interface_dipole_eV": "How far joining raises the film's levels against the substrate's, from where a common vacuum level puts them.", "standard_errors": "Rough allowances for tied endings, a field in a slab, charge in r²SCAN's bands or a semimetal's gap on the k-mesh. They aren't statistical, and leave out the method's own error."}, "search": ["the learned potential PET-MAD, with D3's dispersion, relaxed 32 placings, and has a work of separation of 1.20 J/m² for this one", "InP ends, before relaxing and in one cell of its face, in InP, InP at 2.1 Å", "BaTiO₃ ends, before relaxing and in one cell of its face, in O, BaTiO at 1.4 Å, O₂ at 2.8 Å (the cut goes through a plane of O₂, and leaves it partly filled, with O)"], "other_endings": [], "bonding": "shortest distance across 2.21 Å (O–In, the film's atom first); contacts within 1.17 times their covalent radii and 0.7 Å of both atoms' shortest: O–In 4.1 per nm² at 2.21 Å, Ba–P 4.1 per nm² at 3.21 Å", "structure": {"cell_A": [[4.162, 0.0, 0.0], [0.0, 5.886, 0.0], [0.0, 0.0, 56.0]], "symbols": "In P In P In P In P In P In P In P In P In P In P In P O Ba Ti O O O Ba Ti O O O Ba Ti O O O Ba Ti O O O Ba Ti O O O Ba Ti O O O Ba Ti O O", "substrate_atoms": 22, "positions_from_the_learned_potential_A": [[4.16, 5.47, 7.71], [2.08, 4.23, 7.05], [2.08, 2.93, 9.27], [0.0, 1.47, 9.37], [0.0, 5.87, 11.46], [2.08, 4.38, 11.4], [2.08, 2.94, 13.51], [0.0, 1.47, 13.51], [0.0, 0.0, 15.59], [2.08, 4.41, 15.59], [2.08, 2.94, 17.67], [0.0, 1.47, 17.67], [0.0, 0.0, 19.75], [2.08, 4.41, 19.75], [2.08, 2.94, 21.83], [0.0, 1.47, 21.83], [4.16, 5.88, 23.92], [2.07, 4.41, 23.9], [2.07, 2.97, 26.02], [4.15, 1.49, 25.97], [4.14, 5.73, 27.89], [2.06, 4.3, 28.15], [0.12, 1.29, 48.95], [2.27, 2.71, 47.93], [0.25, 0.05, 47.74], [2.11, 5.57, 47.79], [0.12, 1.16, 46.31], [0.09, 4.01, 46.54], [2.28, 5.68, 45.01], [0.28, 2.85, 45.08], [2.11, 2.7, 45.08], [0.11, 4.09, 43.67], [0.11, 1.14, 43.64], [2.27, 2.78, 42.26], [0.26, 5.82, 42.26], [2.11, 5.63, 42.26], [0.11, 1.15, 40.87], [0.11, 4.09, 40.84], [2.27, 5.72, 39.46], [0.26, 2.87, 39.46], [2.11, 2.69, 39.46], [0.11, 4.09, 38.08], [0.11, 1.14, 38.04], [2.27, 2.78, 36.66], [0.26, 5.82, 36.66], [2.11, 5.63, 36.66], [0.11, 1.17, 35.29], [0.11, 4.11, 35.14], [2.29, 5.67, 33.94], [0.28, 2.82, 33.8], [2.09, 2.68, 33.8], [0.06, 3.96, 32.29], [0.1, 1.14, 32.54], [2.27, 2.53, 30.86], [0.29, 5.72, 31.28], [2.09, 5.54, 31.28], [0.04, 0.87, 29.8]], "relaxed_positions_A": [[4.16, 5.47, 7.71], [2.08, 4.23, 7.05], [2.08, 2.93, 9.27], [0.0, 1.47, 9.37], [0.0, 5.87, 11.46], [2.08, 4.38, 11.4], [2.08, 2.94, 13.51], [0.0, 1.47, 13.51], [0.0, 0.0, 15.59], [2.08, 4.41, 15.59], [2.08, 2.94, 17.67], [0.0, 1.47, 17.67], [0.0, 0.0, 19.75], [2.08, 4.41, 19.75], [2.08, 2.94, 21.83], [0.0, 1.47, 21.83], [4.15, 5.88, 23.91], [2.07, 4.41, 23.92], [2.05, 2.98, 26.04], [4.13, 1.5, 25.98], [4.13, 5.74, 27.88], [2.04, 4.31, 28.19], [0.14, 1.24, 48.93], [2.29, 2.66, 47.9], [0.27, 0.0, 47.72], [2.13, 5.52, 47.77], [0.13, 1.11, 46.29], [0.11, 3.96, 46.51], [2.3, 5.63, 44.99], [0.29, 2.8, 45.06], [2.12, 2.65, 45.06], [0.13, 4.04, 43.65], [0.13, 1.09, 43.61], [2.29, 2.73, 42.23], [0.28, 5.77, 42.23], [2.13, 5.59, 42.23], [0.13, 1.1, 40.85], [0.13, 4.04, 40.82], [2.29, 5.67, 39.43], [0.28, 2.82, 39.43], [2.13, 2.64, 39.43], [0.13, 4.04, 38.05], [0.13, 1.09, 38.02], [2.29, 2.73, 36.63], [0.28, 5.77, 36.63], [2.13, 5.59, 36.63], [0.13, 1.14, 35.29], [0.12, 4.08, 35.15], [2.3, 5.64, 33.92], [0.3, 2.79, 33.77], [2.11, 2.66, 33.81], [0.09, 3.94, 32.29], [0.12, 1.11, 32.55], [2.3, 2.51, 30.83], [0.31, 5.72, 31.26], [2.11, 5.55, 31.29], [0.08, 0.91, 29.82]], "largest_force_eV_per_A": 0.071}, "notes_on_the_results": {"warnings": ["In the slab of BaTiO₃, the elements' potentials have shifted from the bulk's by amounts that differ by 0.65 eV, and their mean places its edges.", "BaTiO₃'s bare levels, and so the dipole, are those of its partly filled plane, and may be far from a real surface's. So may the line-up, where the crystals hardly bond.", "In r²SCAN's narrower gaps the two crystals' bands overlap, so charge that passes between them may make the offsets too small."]}, "run_times": ["structure search with the learned potential PET-MAD and D3 (57 atoms): 152 s on 16 vCPUs (AMD EPYC).", "r²SCAN+rVV10 potentials and edges of a bulk crystal in our DFT code, 2 runs (2 to 5 atoms): 8 to 13 s each on 16 vCPUs (Intel Xeon).", "HSE06 band edges of a bulk crystal in our DFT code, 2 runs (2 to 5 atoms): 6 to 19 s each on 16 vCPUs (AMD EPYC, Intel Xeon).", "r²SCAN+rVV10 relaxation of a slab in our DFT code, 3 runs (22 to 57 atoms): 27 to 144 s each on 16 vCPUs (AMD EPYC).", "r²SCAN+rVV10 single point of a slab in our DFT code, 3 runs (22 to 57 atoms): 10 to 46 s each on 16 vCPUs (AMD EPYC)."]}